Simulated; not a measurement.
{"formula": "La2Ga2Ge", "space_group": "Cmcm", "property": "Bader charges", "method": {"name": "r²SCAN, with Bader's analysis of the density", "program": "our DFT code", "known_error": "In our tests on over 100 crystals, our DFT code's and VASP's mean charges of an element differed by 0.01 e in the median, and by about 0.3 e at most, in perchlorates, where our DFT code's match a calculation with all the electrons."}, "notes": ["Sites are numbered by element in the order of the structure's list, and are given only where an element's atoms differ by 0.05 e or more.", "A Bader charge is not an oxidation state: in a salt it's usually smaller, and in an alloy it also counts how the atoms share the space.", "Our own script averages the atoms' charges, and gives any maximum of the density on a bond between two like atoms of a non-metal or metalloid to those atoms.", "Electrons between the atoms, as in an electride, count as an atom's unless the density has a maximum there.", "The remaining notes are on the crystal's structure and ground state.", "r²SCAN can give a metal moments that are too large, or that the real one lacks, and can choose the wrong order."], "caution": "The crystal's structure or ground state is in some doubt; see the notes after the results.", "structure": {"cell": {"a": 4.233, "b": 26.473, "c": 4.47}, "sites": [["La", "4c", 0, 0.0719, 0.25], ["La", "4c", 0, 0.7034, 0.25], ["Ga", "4c", 0, 0.3841, 0.25], ["Ga", "4c", 0, 0.4777, 0.25], ["Ge", "4c", 0, 0.8282, 0.25]], "relaxed_in": "r²SCAN", "starting_structure": "a guess, made by putting other elements into another crystal's structure, and relaxing or resizing it with learned potentials"}, "values": {"mean_charges_e": {"La": 1.35, "Ga": -0.67, "Ge": -1.36}, "charges_of_unlike_sites_e": {"La1": 1.43, "La2": 1.26}, "mean_basin_volumes_Å3": {"La": 24.9, "Ga": 22.9, "Ge": 29.6}}, "ground_state": {"method": "r²SCAN", "program": "our DFT code", "energy_above_hull_meV_per_atom": 10, "magnetic_order": "antiferromagnetic", "kind_of_order_is_decided_in_this_method": false}, "notes_on_the_results": {"notes": ["The remaining notes are on the crystal's structure and ground state.", "The magnetic order is undecided, since the lowest states are too close to rank with confidence."]}, "run_times": {"this_property": ["Our DFT code, r²SCAN single point with Bader charges (20 atoms, 240 k-points, spin-polarised): 1.7 min on 16 vCPUs (AMD EPYC)."]}}